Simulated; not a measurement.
{"property": "the binding of an adsorbed atom to a step, and its effect on the step's energy", "crystal": "fcc Cu", "terrace": "(111)", "step": "the B step (close-packed, with a triangular microfacet)", "guest": "Si", "series": ["Adsorbed atoms at the B step (close-packed, with a triangular microfacet) on Cu(111), by the guest", "Si adsorbed at steps, by the surface and its step"], "method": "Plane-wave PAW DFT in VASP 6.6.1, in r²SCAN+rVV10, PBEsol and RPBE, with the datasets Si and Cu (made for PBE), a cutoff of 400 eV and 0.3 eV of first-order Methfessel–Paxton smearing, from which the energies are extrapolated to none. In rVV10, b is 11.95. PBEsol relaxed the atoms, keeping their symmetry, until no force passed 0.019 eV/Å, with rough real-space projectors and 8 k-points in the whole zone. Each method's energy is a single point on that structure, stretched to the method's own bulk lattice, on 18 k-points in PBEsol and as dense a mesh in the others. The runs have no spin. There is no spin–orbit, zero-point or thermal term. No reconstruction was tried, though some real faces and edges have one. The slab is a (332) vicinal face of 81 atoms, about 5 layers thick with its lowest 39 atoms held, whose terraces are 11.7 Å wide. It has one guest in each 7.6 Å along the steps. All sites share that cell and k-mesh, and the single points have a dipole correction.", "definitions": "The guest was relaxed from 4 hollow, bridge and top sites in the terrace's middle, and from 6 at the step: the hollows beside its edge or its foot, which is the lower terrace's first bare row, and the edge's bridges and tops. Of those starts, 4 were stopped after at most 15 steps, while still moving and over 0.5 eV above the lowest at the same place. Starts that ended alike are listed once, and one that slid to a repeat of a terrace's site nearer to a step is left out, though it can lie lower. Up to three sites at each place, within 0.15 eV of its lowest, then had each method's single point. No vibrations were calculated, so some sites may be saddles. Sites under the surface, at kinks or in place of a host's atom weren't tried, and may lie lower. The binding is the lowest energy in the terrace's middle less the lowest at the step, so a positive one means that the guest gathers at steps. The ratio of occupancies is the Boltzmann factor of that alone, for dilute guests in equilibrium. The change in the step's energy is for moving one guest from the terraces to each 7.6 Å of step. Distances are PBEsol's, with the edge and the terrace's plane taken at the unrelaxed sites, and neighbours' coordinates are along the step, across it towards the lower terrace, and up from the terrace. A change in the work function is from the clean slab's, is converged only to about 0.04 eV, and is left out where a run's density hadn't settled enough for that.", "known_errors": "This method missed our check against 30 observations of whether a guest gathers at steps, which asked it to beat always guessing steps. The sign of r²SCAN+rVV10's binding was right in 27 of the 29 that it was run on, and PBEsol's and RPBE's in 28 of 30, exactly as many as by that guess. Every wrong sign was that of a binding within about 0.06 eV of zero, and r²SCAN+rVV10's for Fe in Pt compared unlike magnetic states. The test is weak: only two of the observed guests stay on terraces, several were seen as rows and not as single atoms, and it doesn't test the binding's size. Those counts are for our usual k-mesh. On a denser one, r²SCAN+rVV10's binding of S on Cu(100) goes from just under zero to 0.02 eV, which makes that sign wrong too. The cell's size is the largest numerical error that we found. In PBEsol tests of guests on Cu, Mo and Ru, terraces about 1.5 times as wide moved the binding by 0.01 to 0.12 eV, which is 5 to 40% of those over 0.1 eV. From five to seven layers, that of Cu in Mo ranged from 0.30 to 0.35 eV. From five to eight, that of In in Cu fell from 0.13 to 0.09 eV, though on a denser k-mesh only from 0.11 to 0.10. Denser meshes moved four guests' bindings by at most 0.02 eV (17%), but that of S on a thinner slab of Cu(100) from 0.03 to 0.06 eV. For 40 guests on Cu and Ag that we chose for their sensitivity to the mesh, one 1.4 times as dense each way as our usual one moved the bindings by a median of 0.03 eV and by at most 0.05 eV, and those over 0.1 eV by 4 to 30%. On Al, a mesh 1.7 times as dense each way as our usual one moved them by up to 0.05 eV, which took that of Ag from 0.25 to 0.20 eV (20%). Relaxing in each method moved those of In and O on Cu, which have no spin, by under 0.01 eV (5%). In r²SCAN+rVV10 it lowered that of Mo in Cu, whose moment differs between methods, by 0.03 eV (19%). Randomly moved starts found no lower site in four cases.", "binding_to_the_step_eV": {"r²SCAN+rVV10": 0.9, "PBEsol": 0.91, "RPBE": 0.75}, "agreement": "The methods agree on its sign, and their range is 20% of their mean.", "lowest_at_the_step": {"r²SCAN+rVV10": "site 4", "PBEsol": "site 4", "RPBE": "site 4"}, "check_of_the_k_mesh": "On the relaxations' mesh, which is about 1.5 times as coarse each way, PBEsol's binding changes by -38 meV (4%), and its energies relative to the terrace by up to 72 meV.", "log10_of_the_ratio_of_the_best_step_site's_occupancy_to_the_best_terrace_site's": {"25 °C": {"r²SCAN+rVV10": 15.2, "PBEsol": 15.5, "RPBE": 12.6}, "200 °C": {"r²SCAN+rVV10": 9.6, "PBEsol": 9.7, "RPBE": 8.0}, "400 °C": {"r²SCAN+rVV10": 6.7, "PBEsol": 6.8, "RPBE": 5.6}}, "change_in_the_step's_energy_at_this_coverage_meV_per_ang": {"r²SCAN+rVV10": -119, "PBEsol": -121, "RPBE": -96}, "clean_step_energy_from_thicker_slabs_meV_per_ang": {"r²SCAN+rVV10": 125, "PBEsol": 119, "RPBE": 84}, "sites": [{"site": 1, "place": "on the terrace", "nearest_atoms": "3 Cu of the terrace at 2.23 to 2.48 Å", "above_the_terrace's_plane_ang": 1.62, "energy_relative_to_the_lowest_on_the_terrace_eV": {"r²SCAN+rVV10": 0.03, "PBEsol": 0.04, "RPBE": 0.04}, "change_in_the_work_function_eV": {"PBEsol": 0.01}}, {"site": 2, "place": "on the terrace, in an hcp hollow", "nearest_atoms": "3 Cu of the terrace at 2.26 to 2.32 Å", "above_the_terrace's_plane_ang": 1.66, "energy_relative_to_the_lowest_on_the_terrace_eV": {"r²SCAN+rVV10": 0.03, "PBEsol": 0.04, "RPBE": 0.04}}, {"site": 3, "place": "on the terrace, in an fcc hollow", "nearest_atoms": "3 Cu of the terrace at 2.28 Å", "above_the_terrace's_plane_ang": 1.65, "energy_relative_to_the_lowest_on_the_terrace_eV": {"r²SCAN+rVV10": 0.0, "PBEsol": 0.0, "RPBE": 0.0}, "change_in_the_work_function_eV": {"PBEsol": 0.01}, "neighbours_from_the_guest_ang": ["Cu 1.32 0.73 -1.70", "Cu -1.32 0.73 -1.70", "Cu 0.00 -1.53 -1.69", "Cu 0.00 2.85 -1.66"]}, {"site": 4, "place": "at the step", "nearest_atoms": "1 Cu of the foot at 2.33 Å, 2 Cu of the edge at 2.37 Å and 2 Cu of the terrace at 2.37 Å", "beyond_the_edge_ang": 1.97, "above_the_edge_ang": -0.25, "energy_relative_to_the_lowest_on_the_terrace_eV": {"r²SCAN+rVV10": -0.9, "PBEsol": -0.91, "RPBE": -0.75}, "neighbours_from_the_guest_ang": ["Cu 0.00 -1.27 -1.96", "Cu 1.26 -2.00 0.16", "Cu -1.26 -2.00 0.16", "Cu 1.27 0.99 -1.75", "Cu -1.27 0.99 -1.75"]}, {"site": 5, "place": "at the step", "nearest_atoms": "1 Cu of the edge at 2.20 Å, 1 Cu of the terrace at 2.21 Å and 2 Cu of the foot at 2.47 Å", "beyond_the_edge_ang": 1.92, "above_the_edge_ang": -0.26, "energy_above_this_place's_lowest_in_the_relaxations_eV": {"PBEsol": 0.39}}, {"site": 6, "place": "at the step, in an fcc hollow", "nearest_atoms": "1 Cu of the terrace at 2.22 Å and 2 Cu of the edge at 2.28 Å", "beyond_the_edge_ang": -0.84, "above_the_edge_ang": 1.55, "energy_above_this_place's_lowest_in_the_relaxations_eV": {"PBEsol": 1.03}}], "clean_slab_in_PBEsol": {"work_function_eV": 4.74, "atom_of_the_terrace": {"neighbours_within_3.0_ang": 9, "filled_d_states'_centre_relative_to_the_Fermi_level_eV": -2.63}, "atom_of_the_foot": {"neighbours_within_3.0_ang": 11, "filled_d_states'_centre_relative_to_the_Fermi_level_eV": -2.85}, "atom_of_the_edge": {"neighbours_within_3.0_ang": 7, "filled_d_states'_centre_relative_to_the_Fermi_level_eV": -2.46}}, "bulk_lattices_ang": {"r²SCAN+rVV10": {"a": 3.571}, "PBEsol": {"a": 3.57}, "RPBE": {"a": 3.677}}, "run_times": ["r²SCAN+rVV10 fit of a bulk lattice, in VASP (1 atoms): 269 s on 16 vCPUs (AMD EPYC).", "PBEsol fit of a bulk lattice, in VASP (1 atoms): 50 s on 16 vCPUs (AMD EPYC).", "RPBE fit of a bulk lattice, in VASP (1 atoms): 55 s on 16 vCPUs (AMD EPYC).", "PBEsol relaxation of a slab, in VASP (27 atoms): 444 s on 16 vCPUs (AMD EPYC).", "PBEsol relaxation of a slab, in VASP, 6 runs (82 atoms): 281 to 1,489 s each on 32 vCPUs (AMD EPYC, Intel Xeon).", "PBEsol relaxation of a slab, in VASP, which ended unfinished, 5 runs (82 atoms): 1,423 to 1,913 s each on 32 vCPUs (AMD EPYC).", "PBEsol single point of a slab, in VASP, 6 runs (81 to 82 atoms): 619 to 3,317 s each on 32 vCPUs (AMD EPYC).", "r²SCAN+rVV10 single point of a slab, in VASP, 4 runs (82 atoms): 908 to 1,585 s each on 32 vCPUs (AMD EPYC, Intel Xeon).", "RPBE single point of a slab, in VASP, 4 runs (82 atoms): 611 to 981 s each on 32 vCPUs (AMD EPYC, Intel Xeon)."]}